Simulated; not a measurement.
{"formula": "BaMg3(P2O7)2", "space_group": "P2_1/c", "property": "lattice thermal conductivity", "of": {"temperature_K": 300}, "method": {"name": "the phonons' Boltzmann equation with three-phonon, four-phonon and isotope scattering, and wave-like tunnelling between branches, on forces from r²SCAN", "program": "The DFT code, phono3py 4.13 and FourPhonon 1.3, with our own scripts for the force constants", "known_error": "In our test of r²SCAN near 300 K on 44 crystals that are bonded in three dimensions, it lay typically 13% above single crystals' measured values and 50% above polycrystals', and one in ten was off by a factor of 2."}, "notes": ["The crystal is taken as perfectly ordered, and any mixing of its elements on one kind of site, as in a solid solution, would usually lower the conductivity, and greatly if their masses differ widely.", "The conductivity is a mean over directions, for the perfect lattice as it is at 0 K, whether or not that survives to this temperature.", "The force constants were fitted to the forces in 70 randomly displaced supercells, with Born charges found by perturbation theory with r²SCAN.", "The strongest bonds set the cubic forces' share, which says little of a loosely held atom.", "The carriers' medians are weighted by the heat that each mode carries, and that of the free path needn't be the product of the other two. These medians follow whichever modes still carry the heat, so more scattering can raise them.", "Branches are counted from the lowest at each wavevector.", "The phonons' mesh has 125 wavevectors, and a listed mode's share of the heat is that of all its equivalent wavevectors together. The modes nearest Γ also stand for the longer waves that the mesh misses, so their shares, and those of the lowest frequencies, depend on the mesh.", "Tunnelling between branches is in the conductivity, and is left out of the shares of the heat and of the medians.", "Wavevectors q are in the reciprocal axes of the conventional cell.", "The remaining notes are on the crystal's structure and ground state.", "The gap in r²SCAN is typically 20 to 30% too narrow, by our tests."], "values": {"conductivity_W_per_m_K": 2.9, "conductivity_by_axis_W_per_m_K": {"a": 3.1, "b": 2.4, "c": 3.3}, "isotopically_pure_conductivity_W_per_m_K": 3.0, "conductivity_in_100_nm_grains_W_per_m_K": 2.2, "conductivity_by_axis_within_one_100_nm_grain_W_per_m_K": {"a": 2.3, "b": 1.8, "c": 2.4}, "frequency_below_which_heat_is_carried_in_100_nm_grains_cm-1": {"50%": 65, "90%": 240}, "percent_of_heat_by_the_lowest_three_branches_in_100_nm_grains": 53, "lattice_thermal_diffusivity_mm2_per_s": 1.3, "isochoric_heat_capacity_MJ_per_m3_K": 2.25, "heat_carriers": {"median_free_path_nm": 38, "median_speed_km_per_s": 3.4, "median_lifetime_ps": 10, "percent_of_heat_capacity_that_carries_half_the_heat": 0.41}, "frequency_below_which_heat_is_carried_cm-1": {"50%": 56, "90%": 207}, "percent_of_heat_by_frequency_cm-1": {"0 to 50": 33, "50 to 100": 43, "100 to 150": 8, "150 to 200": 5, "200 to 250": 4, "250 to 300": 2, "over 300": 5}, "percent_of_heat_by_branch": {"1": 22, "2": 26, "3": 18, "4": 3, "5": 6, "6": 2, "7 to 132": 24}, "modes_that_carry_the_most_heat": [{"branch": 3, "at": "q = (0, 0, 1/5)", "equivalent_wavevectors": 2, "frequency_cm-1": 55, "speed_km_per_s": 6.8, "lifetime_ps": 20, "percent_of_heat": 7.0}, {"branch": 3, "at": "q = (1/5, 0, −1/5)", "equivalent_wavevectors": 2, "frequency_cm-1": 64, "speed_km_per_s": 6.4, "lifetime_ps": 10, "percent_of_heat": 4.1}, {"branch": 1, "at": "q = (0, 1/5, 1/5)", "equivalent_wavevectors": 4, "frequency_cm-1": 43, "speed_km_per_s": 3.4, "lifetime_ps": 20, "percent_of_heat": 3.7}, {"branch": 1, "at": "q = (1/5, 0, −1/5)", "equivalent_wavevectors": 2, "frequency_cm-1": 37, "speed_km_per_s": 3.6, "lifetime_ps": 29, "percent_of_heat": 3.6}, {"branch": 2, "at": "q = (0, 1/5, 0)", "equivalent_wavevectors": 2, "frequency_cm-1": 34, "speed_km_per_s": 3.7, "lifetime_ps": 25, "percent_of_heat": 3.4}, {"branch": 3, "at": "q = (1/5, 0, 0)", "equivalent_wavevectors": 2, "frequency_cm-1": 60, "speed_km_per_s": 5.2, "lifetime_ps": 13, "percent_of_heat": 3.3}, {"branch": 2, "at": "q = (1/5, 0, −1/5)", "equivalent_wavevectors": 2, "frequency_cm-1": 38, "speed_km_per_s": 3.6, "lifetime_ps": 26, "percent_of_heat": 3.2}, {"branch": 2, "at": "q = (0, 1/5, 1/5)", "equivalent_wavevectors": 4, "frequency_cm-1": 46, "speed_km_per_s": 3.6, "lifetime_ps": 15, "percent_of_heat": 3.0}], "heat_capacity_weighted_anharmonic_linewidth_percent_of_frequency": 1.7, "cubic_forces_at_classical_thermal_displacements_percent_of_harmonic": 13, "four_phonon_percent_of_heat_carrying_phonons_scattering": 5, "tunnelling_percent_of_conductivity": 15}, "structure": {"cell": {"a": 7.595, "b": 7.795, "c": 9.628, "beta": 112.9}, "sites": [["Ba", "2a", 0, 0, 0], ["Mg", "2b", 0.5, 0, 0], ["Mg", "4e", 0.3173, 0.1233, 0.4734], ["P", "4e", 0.1107, 0.0511, 0.6984], ["P", "4e", 0.3968, 0.7023, 0.1955], ["O", "4e", 0.091, 0.5145, 0.814], ["O", "4e", 0.1332, 0.1686, 0.5823], ["O", "4e", 0.1882, 0.635, 0.1763], ["O", "4e", 0.2374, 0.1121, 0.8595], ["O", "4e", 0.3601, 0.6274, 0.615], ["O", "4e", 0.4764, 0.5748, 0.1145], ["O", "4e", 0.4961, 0.2069, 0.1343]], "relaxed_in": "r²SCAN", "starting_structure": "a guess, made by putting other elements into another crystal's structure, and relaxing or resizing it with learned potentials"}, "ground_state": {"method": "r²SCAN", "program": "dft", "energy_above_hull_meV_per_atom": 0, "magnetic_order": "none"}, "notes_on_the_results": {"notes": ["The conductivity would be 5% higher without four-phonon scattering, and unchanged in the relaxation-time approximation.", "Our own correction for the longest sound waves, which phono3py's mesh samples poorly, gives 18% of the conductivity.", "The grains' walls are taken to scatter every phonon. The conductivity in grains includes 0.45 W/(m K) of tunnelling, which was calculated again with the walls' scattering added to the modes' widths. The values by axis within one grain include tunnelling.", "Tunnelling isn't calculated again for the mean values without four-phonon scattering and with one isotope of each element, but is held at 0.44 W/(m K).", "By the fitted force constants, the lowest optical mode at Γ is 69 cm⁻¹, with 79% of its kinetic energy on Ba and 12% on O; and the lowest mode of the waves that double the cell, at q = (0, 0, 1/2), is 61 cm⁻¹, moving the atoms mostly along b, with 57% of its kinetic energy on Ba, 23% on O and 13% on P. A mode can be low because its atoms are heavy, so these shares needn't show which atom is held most loosely.", "A separate calculation of its harmonic spectrum, by frozen waves, found no imaginary mode at its own wavevectors."]}, "run_times": {"this_property": ["Drawing of randomly displaced supercells: 7 s on 4 vCPUs (AMD EPYC).", "r²SCAN single point, 74 runs: from 8 s (132 atoms, 2 k-points) to 51 s (220 atoms, 6 k-points) on 16 vCPUs, summing to 26 min.", "r²SCAN DFPT permittivity and Born charges with their ground state (44 atoms, 3×3×3 k-mesh, further k-points of its own for the field's response): 27 s on 16 vCPUs (AMD EPYC).", "phono3py and FourPhonon, phonon Boltzmann transport with three-phonon scattering and randomly sampled four-phonon processes, after a fit of force constants to given forces (44 atoms, 125 three-phonon q-points): 22 min on 16 vCPUs (Intel Xeon).", "Together these used 13 vCPU-hours."]}}